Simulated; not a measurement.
{"property": "cleavage with guests", "host": "Si", "host_structure": "diamond-cubic", "plane": "(1 1 1)", "guest": "Ge on Si sites", "coverage": "3.9 per nm², which is 1 in 2 of the plane's own cells", "series": ["The cleavage of diamond-cubic Si on (1 1 1), with guests on Si sites, 1 in 2 cells", "The cleavage of diamond-cubic Si on (1 1 1), with Ge on Si sites"], "definition": "The guests lie in an ordered sheet at the cut. The work of separation is the energy to part the crystal at a cut, per unit area, and so is the sum of the two new faces' energies. The rigid one moves the two sides apart with no atom relaxed, and the traction is its slope with the opening. The relaxed work's change for each guest is the guest's energy on the new face less that in the crystal, which is the segregation energy in Rice and Wang's theory of embrittlement. A negative one weakens the crystal. The number of guests is fixed, as in a fast fracture, and every cell is neutral. The relaxed work takes them from their lowest form in the crystal to their lowest on a face, and the rigid one parts the crystal as it has relaxed around them. The rigid values are those of one cut. The cut one layer further along, or one that leaves the guests on the other half, can be weaker. Other defects of the same atoms in the crystal, such as an interstitial guest beside a vacancy, weren't searched, and may be lower. The z axis is the plane's normal, so a slab's upper face is (1 1 1).", "method": "r²SCAN in VASP 6.6.1 (a patched build), on 24 sites that are 18.8 Å thick, in a cell of 3.85 × 6.66 Å, with about 12.5 Å of vacuum once they're apart. The learned potential PET-MAD ranked the plane's cuts, of which r²SCAN's lowest was taken, and searched the clean faces for a reconstruction in this cell. It then relaxed the guest from the faces' outermost Si sites, and from each sort of Si site in the crystal, in 101 relaxations. r²SCAN relaxed the lowest forms, and every value and structure here is DFT's. In the crystal the plane's lattice and the cell's lean were held, and its height relaxed on the coarser mesh, so the traction at no opening isn't quite zero. Moments were tried with the guest on a face. Proposed forms in which a layer peels off, or a whole dense plane of a clean face slides onto other sites, were left out, since in a metastable crystal they begin another phase. The slab's middle, with 8 of its atoms, was held as in the crystal. The rest was relaxed on 16 k-points, and the energy is on 48 k-points, with Gaussian smearing of 0.1 eV and, where its faces differ, a dipole correction. A relaxation had that only if the slab has a gap and its two vacuum levels differ by over 1 eV. The closed cell has the same points in the plane, and its cut was opened by lengthening its third vector, with fewer points along that as it opens. All values are from plane waves to 600 eV and the PAW datasets Si and Ge_d_GW. Stresses were corrected for the basis's Pulay stress. Moments, parallel on each face, were tried on the atoms that lose bonds, in the rigid cut and in any low slab with a gap under 0.6 eV. A magnetic state is given if it's over 4 meV lower, so where moments are just setting in, a traction can be too high by a few per cent of the peak. PBEsol and r²SCAN+rVV10 repeated the key energies, and the traction at r²SCAN's peak, as single points on its structures, strained to their own lattices, but for r²SCAN+rVV10, which is on r²SCAN's. HSE06 repeated the relaxed work on the unstrained structures and 8 k-points, with r²SCAN's change to the finer mesh added. The other functionals had the starting moments of r²SCAN's magnetic states, and tried no others. Bader's charges are from critic2. Its grid moves them by up to 0.05 e among the perfect crystal's like atoms, whose mean is given. In Si's buckled faces they make the raised atoms positive, though those are usually held to take the electrons, so they aren't a measure of how the dangling bonds are filled. Neighbours are listed out to 2.87 Å, or to 1.22 times the nearest one's distance if that is more, and gaps are those on the k-mesh. There is no spin–orbit coupling, zero-point motion or temperature.", "known_errors": "Values of this sort haven't been checked against measurements. In a few tests, a finer k-mesh, a thicker slab or single points in a second code, our DFT code, moved a guest's change in the relaxed work by about 0.01 eV, or under 1% of its cell's work. A harder search of 9 random cases moved none by over 0.01 eV. Those forms are included, but a face, or a guest on a site, may have a lower one too. The changes in the rigid work and the traction depend far more on the guest's form, and on how it lies to the cut: with N in AlN, two equally low forms give the first as 0.0 and −1.0 eV. ", "doubts": ["Some of these results are doubtful; see the notes after them."], "agreement_on_that_change": "The methods agree on the sign. They span 0.04 eV, or 17% of their mean size.", "change_in_the_relaxed_work_percent": {"r2SCAN": -4.7, "PBEsol": -5.7, "r2SCAN+rVV10": -4.2, "HSE06": -5.1}, "change_in_the_rigid_work_eV_per_guest": {"r2SCAN": -0.16, "PBEsol": -0.18, "r2SCAN+rVV10": -0.15}, "change_in_the_peak_traction_percent": {"r2SCAN": -3.2, "PBEsol": -3.3, "r2SCAN+rVV10": -2.9}, "agreement_on_the_traction's_change": "The methods agree on the sign. They span 0.4 percentage points, or 13% of their mean size.", "relaxed_work_of_separation_J_per_m2": {"with_guests": {"r2SCAN": 2.89, "PBEsol": 2.68, "r2SCAN+rVV10": 3.16, "HSE06": 2.9}, "clean": {"r2SCAN": 3.03, "PBEsol": 2.84, "r2SCAN+rVV10": 3.3, "HSE06": 3.06}}, "peak_traction_GPa": {"with_guests": {"r2SCAN": 21.5, "PBEsol": 20.7, "r2SCAN+rVV10": 22.1}, "clean": {"r2SCAN": 22.3, "PBEsol": 21.4, "r2SCAN+rVV10": 22.8}}, "cut": {"bonds_broken_in_the_cell": "2 Si–Si of 2.36 Å", "outermost_atoms": "2 Si on both faces", "gap_between_its_atomic_planes_ang": 2.36}, "perfect_crystal_r2SCAN": {"space_group": "Fd-3m (227)", "conventional_cell_to_which_the_indices_refer": {"a_ang": 5.44}, "gap_eV": 0.8, "atoms": [{"element": "Si", "neighbours_ang": "4 Si at 2.356", "bader_charge_e": 0.0}]}, "guest_in_the_crystal_r2SCAN": {"distance_from_the_cut's_middle_ang": 1.19, "neighbours_ang": "3 Si at 2.381, 1 Si at 2.396", "bader_charge_e": -0.41, "expansion_along_the_normal_ang": 0.04, "gap_eV": 0.79, "starts_on_the_coarser_mesh": [{"start": "one of the search's", "ended": "as the one given"}, {"start": "a shake of the best", "energy_eV": 0.0}], "structure": {"cell_ang": [[3.847, 0.0, 0.0], [0.0, 6.663, 0.0], [0.0, 0.0, 18.888]], "atoms_ang": ["Si 1.923 1.110 1.217", "Si 3.847 2.225 1.986", "Si 3.847 2.224 4.341", "Si 5.770 3.331 5.128", "Si 5.770 3.331 7.481", "Si 7.693 4.441 8.265", "Si 7.693 4.441 10.620", "Si 9.617 5.552 11.402", "Si 9.617 5.552 13.755", "Si 11.540 6.658 14.543", "Si 11.540 6.639 16.894", "Si 3.847 4.443 1.182", "Si 5.770 5.547 1.979", "Si 5.770 5.549 4.336", "Si 7.693 6.662 5.120", "Si 7.693 6.662 7.478", "Si 9.617 7.772 8.265", "Si 9.617 7.774 10.621", "Si 11.540 8.883 11.410", "Si 11.540 8.884 13.768", "Si 13.463 9.998 14.550", "Si 13.463 10.022 16.904", "Si 15.387 11.106 17.708", "Ge 13.463 7.775 17.710"]}}, "guest_on_a_face_r2SCAN": {"face": "upper", "height_over_the_host's_outermost_atom_ang": 0.74, "neighbours_ang": "2 Si at 2.349, 1 Si at 2.432", "bader_charge_e": -0.2, "slab_gap_eV": 0.37, "ionisation_energy_of_the_highest_filled_level_which_may_be_a_surface_state_eV": {"upper_face": 5.06, "lower_face": 5.0}, "starts_on_the_coarser_mesh": [{"start": "one of the search's", "ended": "as the one given"}, {"start": "one of the search's", "energy_eV": 0.01, "face": "upper", "height_over_the_host's_outermost_atom_ang": 0.68, "neighbours_ang": "2 Si at 2.342, 1 Si at 2.437"}, {"start": "one of the search's", "energy_eV": 0.08, "face": "upper", "height_over_the_host's_outermost_atom_ang": -0.58, "neighbours_ang": "2 Si at 2.324, 1 Si at 2.363"}, {"start": "one of the search's", "energy_eV": 0.07, "face": "upper", "height_over_the_host's_outermost_atom_ang": -0.63, "neighbours_ang": "2 Si at 2.329, 1 Si at 2.371"}, {"start": "a shake of the best", "energy_eV": 0.0}], "structure": {"cell_ang": [[3.847, 0.0, 0.0], [0.0, 6.663, 0.0], [0.0, 0.0, 29.0]], "atoms_ang": ["Si 1.924 0.024 6.323", "Si 3.847 1.150 5.849", "Si 3.847 2.286 9.400", "Si 5.770 3.319 10.249", "Si 5.770 3.331 12.532", "Si 7.694 4.442 13.317", "Si 7.694 4.442 15.672", "Si 9.617 5.552 16.458", "Si 9.617 5.557 18.752", "Si 11.540 6.572 19.647", "Si 11.540 7.688 22.519", "Si 3.847 3.121 7.164", "Si 5.770 4.511 7.115", "Si 5.770 5.481 9.335", "Si 7.694 6.653 10.077", "Si 7.694 6.663 12.532", "Si 9.617 7.773 13.317", "Si 9.617 7.773 15.672", "Si 11.540 8.883 16.458", "Si 11.540 8.866 18.893", "Si 13.464 10.042 19.589", "Si 13.464 10.775 21.823", "Si 15.387 12.149 21.856", "Ge 13.464 8.814 23.261"]}}, "clean_slab_r2SCAN": {"ionisation_energy_of_the_highest_filled_level_which_may_be_a_surface_state_eV": 4.96, "largest_move_from_the_crystal's_sites_ang": 1.61, "gain_over_the_plane's_own_cell_by_reconstructing_J_per_m2": 0.11}, "rigid_opening_with_guests_r2SCAN": {"columns": ["opening_ang", "energy_J_per_m2", "traction_GPa", "gap_eV", "largest_moment_muB"], "rows": ["0 | 0.0 | -0.01 | 0.79 | –", "0.25 | 0.244 | 16.6 | 0.8 | –", "0.45 | 0.627 | 20.9 | 0.73 | –", "0.6 | 0.947 | 21.5 | 0.65 | –", "0.65 | 1.055 | 21.5 | 0.62 | –", "0.9 | 1.576 | 19.9 | 0.44 | –", "1.4 | 2.436 | 13.2 | 0.13 | 0.12", "2.2 | 2.956 | 2.59 | 0.34 | 0.29", "apart | 3.093 | – | 0.37 | 0.31"]}, "rigid_opening_clean_r2SCAN": {"columns": ["opening_ang", "energy_J_per_m2", "traction_GPa", "gap_eV", "largest_moment_muB"], "rows": ["0 | 0.0 | 0.01 | 0.82 | –", "0.25 | 0.252 | 17.1 | 0.8 | –", "0.45 | 0.648 | 21.6 | 0.76 | –", "0.6 | 0.979 | 22.3 | 0.72 | –", "0.65 | 1.09 | 22.2 | 0.69 | –", "0.9 | 1.627 | 20.5 | 0.51 | –", "1.4 | 2.516 | 13.9 | 0.2 | 0.09", "2.2 | 3.051 | 2.63 | 0.53 | 0.24", "apart | 3.193 | – | 0.67 | 0.26"]}, "notes_on_the_results": {"doubts": ["The clean slab's relaxation reaches its held middle, whose bonds changed by up to 4.3% and whose forces reach 0.6 eV/Å. So a thicker slab may give a lower work."]}, "run_times": ["r²SCAN relaxation of the crystal, in VASP (2 atoms): 70 s on 16 vCPUs (AMD EPYC).", "a search of cuts and their faces on the learned potential PET-MAD (12 atoms): 92 s on 16 vCPUs (AMD EPYC).", "r²SCAN relaxation of a slab, in VASP, 8 runs (12 to 24 atoms): 86 to 2,783 s each on 16 vCPUs (AMD EPYC, Intel Xeon).", "r²SCAN relaxation of a slab, from a shake, in VASP, 3 runs (12 to 24 atoms): 344 to 552 s each on 16 vCPUs (AMD EPYC).", "a search of faces in a wider cell on the learned potential PET-MAD (24 atoms): 247 s on 16 vCPUs (AMD EPYC).", "r²SCAN trial of moments, in VASP, 5 runs (24 atoms): 351 to 760 s each on 16 vCPUs (AMD EPYC, Intel Xeon).", "a search of a guest's sites on the learned potential PET-MAD (24 atoms): 160 s on 16 vCPUs (AMD EPYC).", "r²SCAN single point of the closed cell, in VASP, 5 runs (24 atoms): 44 to 416 s each on 16 vCPUs (AMD EPYC).", "r²SCAN single point of a slab, in VASP, 6 runs (24 atoms): 111 to 1,560 s each on 16 vCPUs (AMD EPYC).", "r²SCAN single point of a partly opened cut, in VASP, 14 runs (24 atoms): 158 to 1,119 s each on 16 vCPUs (AMD EPYC, Intel Xeon).", "PBEsol relaxation of the crystal, in VASP (2 atoms): 32 s on 16 vCPUs (AMD EPYC).", "PBEsol single point of the closed cell, in VASP, 2 runs (24 atoms): 75 to 77 s each on 16 vCPUs (AMD EPYC).", "PBEsol single point of a slab, in VASP, 4 runs (24 atoms): 136 to 274 s each on 16 vCPUs (AMD EPYC, Intel Xeon).", "PBEsol single point of a partly opened cut, in VASP, 2 runs (24 atoms): 81 to 94 s each on 16 vCPUs (AMD EPYC).", "r²SCAN+rVV10 single point of the closed cell, in VASP, 2 runs (24 atoms): 147 to 317 s each on 16 vCPUs (AMD EPYC, Intel Xeon).", "r²SCAN+rVV10 single point of a slab, in VASP, 4 runs (24 atoms): 318 to 896 s each on 16 vCPUs (AMD EPYC, Intel Xeon).", "r²SCAN+rVV10 single point of a partly opened cut, in VASP, 2 runs (24 atoms): 289 to 493 s each on 16 vCPUs (AMD EPYC).", "HSE06 single point of the closed cell, in VASP, 2 runs (24 atoms): 188 to 509 s each on 32 vCPUs (AMD EPYC).", "HSE06 single point of a slab, in VASP, 2 runs (24 atoms): 485 to 617 s each on 32 vCPUs (Intel Xeon).", "r²SCAN relaxation of the crystal with its guest, in VASP (24 atoms): 239 s on 16 vCPUs (AMD EPYC).", "r²SCAN relaxation of the crystal with its guest, from a shake, in VASP (24 atoms): 401 s on 16 vCPUs (AMD EPYC)."]}